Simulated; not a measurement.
{"formula": "CaNiZn", "space_group": "P6_3/mmc", "property": "Bader charges", "method": {"name": "r²SCAN, with Bader's analysis of the density", "program": "our DFT code", "known_error": "In our tests on over 100 crystals, our DFT code's and VASP's mean charges of an element differed by 0.01 e in the median, and by about 0.3 e at most, in perchlorates, where our DFT code's match a calculation with all the electrons."}, "notes": ["A Bader charge is not an oxidation state: in a salt it's usually smaller, and in an alloy it also counts how the atoms share the space.", "Our own script averages the atoms' charges, and gives any maximum of the density on a bond between two like atoms of a non-metal or metalloid to those atoms.", "Electrons between the atoms, as in an electride, count as an atom's unless the density has a maximum there."], "caution": "The crystal's structure or ground state is in some doubt; see the notes after the results.", "structure": {"cell": {"a": 4.12, "c": 7.972}, "sites": [["Ca", "2a", 0, 0, 0], ["Ni", "2c", "1/3", "2/3", 0.25], ["Zn", "2d", "1/3", "2/3", 0.75]], "relaxed_in": "r²SCAN", "starting_structure": "a guess, made by putting other elements into a known structure and scaling its cell"}, "values": {"mean_charges_e": {"Ca": 1.37, "Ni": -0.89, "Zn": -0.47}, "mean_basin_volumes_Å3": {"Ca": 14.2, "Ni": 22.8, "Zn": 21.6}}, "ground_state": {"method": "r²SCAN", "program": "our DFT code", "energy_above_hull_meV_per_atom": 72, "magnetic_order": "none"}, "notes_on_the_results": {"notes": ["The remaining notes are on the crystal's structure and ground state.", "Another structure of this formula, one built by analogy with a form of CaPdZn, in space group Pnma, lies 35 meV per atom below the crystal."]}, "run_times": {"this_property": ["Our DFT code, r²SCAN single point with Bader charges (6 atoms, 1,008 k-points): 19 s on 4 vCPUs (Intel Xeon)."]}}